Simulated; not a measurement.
{"material": "P4₂/mnm CrO₂(101) on P6₃mc BeO(10-10)", "family": "metals on semiconductors and insulators", "design": {"substrate": "BeO", "film": "CrO2", "fit": 1}, "method": "One abrupt interface between two stoichiometric slabs in vacuum, at 0 K, with the film strained to the substrate. Indices are on the axes of each space group's standard setting. Each crystal was relaxed beforehand in r²SCAN+rVV10 in VASP. The learned potential PET-MAD ranked its faces and endings, and with D3 chose the arrangement, and but for magnetic metals and some other magnets set the film's thinning and inner displacements and each slab's far face, which DFT holds as they are. r²SCAN+rVV10 in our DFT code (PAW, 480 eV, dipole correction) relaxed up to 6 Å on each side of the interface, and the same atoms of each slab alone, for up to three pairs of endings. The values are those of the pair with the highest work of separation less the cost of its two cuts, which is the potential's less what the bare slabs gain in DFT. Band edges are those of the unstrained bulk crystals in HSE06, plus any spin–orbit shift from r²SCAN in VASP, lined up by the atoms' potentials in each slab's middle, and followed to the interface along any field there.", "check_against_measurements": {"summary": "The barriers were compared with published measurements on 249 pairs, whatever face was measured and with a pair's two barriers related by its measured gap, and were 0.45 eV off for electrons and 0.53 for holes (root mean square), with the largest misses on wide gaps. Their differences between two substrates under one metal beat predicting none, though for electrons only narrowly without the gaps of over 5 eV, but those between two metals on one substrate didn't: they were 0.44 eV off against 0.38, though 70% of those measured at 0.2 eV or more had the right sign. The works were compared with those of 62 pairs, mostly from liquid drops on ceramics or glass and then raised by 28% (the median by which the solid metals' calculated surface energies exceed their liquids' measured surface tensions), and were 0.76 J/m² too high on average, most of all on nitrides, SiC and diamond, and their differences were worse than predicting none (1.04 against 0.54 J/m²). The dipole is unchecked. Where two metals' barriers were calculated to differ by 0.65 eV or more, the measured difference was typically a third of that, so a ranking of metals is the calculation's, and may not hold in real contacts. The 25 electron barriers that were calculated at 0.6 eV or less, with 1.5 eV or more for holes, were 0.5 eV too low on average. About a fifth of the library was added after this comparison: most of its magnets, ordered alloys and semimetals, every crystal of over 24 atoms, and those with Pr, Nd or a noble gas. Eleven electron barriers with those metals, seven of them Cr's, were then 0.77 eV off, or 0.43 without Cr on BN, which was 2.2 eV too low. Three more were stopped unfinished.", "properties": {"electron barrier": {"bar": "missed, with an error in a change of substrate of 0.63 eV, against a bar of 0.40 and 1.31 for predicting no change", "least_change_taken_as_resolved": "0.65 eV"}, "hole barrier": {"bar": "missed, with an error in a change of substrate of 0.80 eV, against a bar of 0.40 and 1.71 for predicting no change", "least_change_taken_as_resolved": "0.8 eV"}}, "failed": {"a barrier's change between two metals on one substrate": "an error of 0.44 eV, against a bar of 0.40 and 0.38 for predicting no change", "work of separation": "an error in a change of 1.04 J/m², against a bar of 0.45 and 0.54 for predicting no change"}}, "known_limit": "Against measurements of liquid metals on crystals with a gap, this method's works of separation did worse than predicting no change. They are those of ideal, clean faces, and can be many times the measured ones, above all on diamond, SiC and nitrides.", "warnings": ["r²SCAN often makes a magnetic metal's moments too large, as it may CrO₂'s.", "Nothing tests how far the two crystals would react in time, or whether this interface could be grown. Other faces, endings or oxygen contents can give very different values."], "substrate": {"formula": "BeO", "space_group": "P6_3mc", "lattice_lengths_A": [2.689, 2.689, 4.366], "face": "(10-10)", "cells_in_the_ending": 1, "outer_planes_before_relaxing": "BeO, BeO at 0.8 Å, BeO at 2.3 Å", "on_the_relaxed_bare_face": "each element's outermost atom lies at a depth of 0.0 Å for O and 0.2 Å for Be", "hse06_gap_eV": 9.59, "r2scan_rvv10_gap_without_spin_orbit_coupling_eV": 8.51, "spin_orbit_coupling_included": false, "bare_ionisation_energy_eV": 8.48, "bare_electron_affinity_eV": -1.11}, "film": {"formula": "CrO2", "space_group": "P4_2/mnm", "lattice_lengths_A": [4.406, 4.406, 2.914], "face": "(101)", "cells_in_the_ending": 1, "outer_planes_before_relaxing": "O₂, Cr₂ at 0.7 Å, O₂ at 1.5 Å, O₂ at 2.4 Å", "on_the_relaxed_bare_face": "each element's outermost atom lies at a depth of 0.0 Å for O and 0.8 Å for Cr", "note": "The lattice lengths are the unstrained crystal's, and the bare levels the strained film's.", "bare_work_function_eV": 6.0}, "fit": "1 cell of CrO₂(101) on 2 of BeO(10-10), with [010] along [0001], in 23.5 Å² and 86 atoms; the film is strained by +1.8% and −0.9% in the plane and −0.5% along its normal", "values": {"electron_barrier_eV": 7.79, "hole_barrier_eV": 1.81, "work_of_separation_J_per_m2": 1.76, "shortest_distance_across_A": 1.62, "interface_dipole_eV": -0.67}, "standard_errors": {}, "definitions": {"electron_barrier_eV": "The substrate's conduction edge less the Fermi level.", "hole_barrier_eV": "The Fermi level less the substrate's valence edge.", "work_of_separation_J_per_m2": "The energy to part the interface into two relaxed slabs, with the film still strained.", "shortest_distance_across_A": "The shortest distance between an atom of the substrate and one of the film.", "interface_dipole_eV": "How far joining raises the film's levels against the substrate's, from where a common vacuum level puts them."}, "search": ["the learned potential PET-MAD, with D3's dispersion, relaxed 32 placings, and has a work of separation of 2.16 J/m² for this one", "BeO ends, before relaxing and in one cell of its face, in BeO, BeO at 0.8 Å, BeO at 2.3 Å", "CrO₂ ends, before relaxing and in one cell of its face, in O₂, Cr₂ at 0.7 Å, O₂ at 1.5 Å, O₂ at 2.4 Å", "the potential has no spin, and was given V in place of Cr", "in the search, magnetic CrO₂ kept its bulk's structure throughout"], "other_endings": [], "bonding": "shortest distance across 1.62 Å (O–Be, the film's atom first); contacts within 1.17 times their covalent radii and 0.7 Å of both atoms' shortest: O–Be 8.5 per nm² at 1.62–1.69 Å, Cr–O 8.5 per nm² at 2.28–2.37 Å", "magnetism": ["bulk CrO₂ is ferromagnetic, with 2.3 µB on Cr and 2.0 µB for each formula unit, which came lowest from 7 collinear starts in VASP's r²SCAN before it was relaxed, by 91 meV for each magnetic atom; longer and non-collinear orders weren't tried, and the real crystal's may differ", "in our DFT code's spheres, which differ from VASP's, its magnetic atoms nearest the interface have 1.7 to 1.8 µB on Cr, against 1.7 µB on Cr at the bare face; inside the slab they have 1.8 µB on Cr", "with spins started as in the bulk, the joined cell has 20.0 µB, and its parts 20.0"], "moments_of_the_structures_atoms_bohr_magnetons": [-0.0, 0.0, 0.0, 0.0, -0.0, 0.0, 0.0, 0.0, -0.0, -0.0, -0.0, -0.0, 0.0, -0.0, -0.0, -0.0, -0.0, -0.0, -0.0, -0.0, -0.0, -0.0, -0.0, -0.0, 0.0, -0.0, 0.0, -0.01, -0.0, 0.0, -0.0, 0.0, -0.0, 0.0, -0.0, 0.0, 0.0, -0.0, -0.0, -0.0, -0.0, -0.0, -0.0, -0.0, -0.0, -0.0, -0.0, -0.0, -0.0, -0.0, -0.0, -0.0, 0.0, -0.01, 0.0, -0.01, -0.29, -0.29, 1.93, 1.93, -0.09, -0.09, -0.12, -0.12, 1.85, 1.85, -0.11, -0.11, -0.11, -0.11, 1.84, 1.84, -0.11, -0.11, -0.11, -0.11, 1.85, 1.85, -0.12, -0.12, -0.1, -0.11, 1.77, 1.72, -0.11, -0.1], "structure": {"cell_A": [[0.0, 4.366, 0.0], [-5.377, 0.0, 0.0], [0.0, 0.0, 40.32]], "symbols": "Be O Be O Be O Be O Be O Be O Be O Be O Be O Be O Be O Be O Be O Be O Be O Be O Be O Be O Be O Be O Be O Be O Be O Be O Be O Be O Be O Be O O O Cr Cr O O O O Cr Cr O O O O Cr Cr O O O O Cr Cr O O O O Cr Cr O O", "substrate_atoms": 56, "positions_from_the_learned_potential_A": [[-0.0, 4.23, 6.75], [-0.0, 2.74, 6.53], [-1.35, 2.2, 7.16], [-1.35, 0.54, 7.23], [-1.34, 4.35, 8.85], [-1.35, 2.72, 8.82], [-0.0, 2.19, 9.57], [-0.0, 0.54, 9.58], [-0.0, 4.37, 11.13], [-0.0, 2.72, 11.13], [-1.34, 2.18, 11.91], [-1.34, 0.53, 11.91], [-1.34, 4.37, 13.46], [-1.34, 2.72, 13.46], [-0.0, 2.18, 14.24], [-0.0, 0.53, 14.24], [-0.0, 4.37, 15.79], [-0.0, 2.72, 15.79], [-1.34, 2.18, 16.57], [-1.34, 0.53, 16.57], [-1.36, 0.0, 18.13], [-1.33, 2.72, 18.1], [-2.67, 2.18, 18.87], [-2.7, 0.54, 18.92], [-0.04, 0.0, 20.48], [-5.31, 2.71, 20.38], [-1.25, 2.23, 21.09], [-1.44, 0.66, 21.32], [-2.69, 4.23, 6.75], [-2.69, 2.74, 6.53], [-4.03, 2.2, 7.16], [-4.04, 0.54, 7.23], [-4.03, 4.35, 8.85], [-4.03, 2.72, 8.82], [-2.69, 2.19, 9.57], [-2.69, 0.54, 9.58], [-2.69, 4.37, 11.13], [-2.69, 2.72, 11.13], [-4.03, 2.18, 11.91], [-4.03, 0.53, 11.91], [-4.03, 4.37, 13.46], [-4.03, 2.72, 13.46], [-2.69, 2.18, 14.24], [-2.69, 0.53, 14.24], [-2.69, 4.37, 15.79], [-2.69, 2.72, 15.79], [-4.03, 2.18, 16.57], [-4.03, 0.53, 16.57], [-4.04, 0.0, 18.13], [-4.02, 2.72, 18.1], [-5.36, 2.18, 18.85], [-0.02, 0.53, 18.91], [-2.73, 4.36, 20.53], [-2.63, 2.73, 20.39], [-3.96, 2.06, 21.13], [-4.12, 0.44, 21.27], [-4.64, 0.65, 33.79], [-1.95, 0.19, 33.79], [-3.51, 3.7, 33.06], [-0.82, 1.51, 33.06], [-2.37, 2.38, 32.33], [-5.06, 2.84, 32.33], [-0.9, 0.65, 31.37], [-3.59, 0.19, 31.37], [-5.14, 3.7, 30.64], [-2.45, 1.51, 30.64], [-4.01, 2.38, 29.91], [-1.32, 2.84, 29.91], [-2.53, 0.65, 28.95], [-5.22, 0.19, 28.95], [-1.4, 3.7, 28.22], [-4.09, 1.51, 28.22], [-0.27, 2.38, 27.49], [-2.96, 2.84, 27.49], [-4.17, 0.65, 26.54], [-1.48, 0.19, 26.54], [-3.04, 3.7, 25.8], [-0.35, 1.51, 25.8], [-1.91, 2.38, 25.07], [-4.6, 2.84, 25.07], [-0.43, 0.65, 24.12], [-3.12, 0.19, 24.12], [-4.68, 3.7, 23.39], [-1.99, 1.51, 23.39], [-3.54, 2.38, 22.65], [-0.85, 2.84, 22.65]], "relaxed_positions_A": [[-0.0, 4.23, 6.75], [-0.0, 2.74, 6.53], [-1.35, 2.2, 7.16], [-1.35, 0.54, 7.23], [-1.34, 4.35, 8.85], [-1.35, 2.72, 8.82], [-0.0, 2.19, 9.57], [0.0, 0.54, 9.58], [0.0, 4.37, 11.13], [0.0, 2.72, 11.13], [-1.34, 2.18, 11.91], [-1.34, 0.53, 11.91], [-1.34, 4.37, 13.46], [-1.34, 2.72, 13.46], [0.0, 2.18, 14.24], [0.0, 0.53, 14.24], [0.0, 4.37, 15.79], [0.0, 2.72, 15.79], [-1.34, 2.18, 16.57], [-1.34, 0.53, 16.57], [-1.36, 0.0, 18.13], [-1.33, 2.72, 18.11], [-2.67, 2.18, 18.87], [-2.7, 0.54, 18.92], [-0.04, 0.01, 20.5], [-5.3, 2.71, 20.39], [-1.25, 2.23, 21.09], [-1.43, 0.65, 21.3], [-2.69, 4.23, 6.75], [-2.69, 2.74, 6.53], [-4.03, 2.2, 7.16], [-4.04, 0.54, 7.23], [-4.03, 4.35, 8.85], [-4.03, 2.72, 8.82], [-2.69, 2.19, 9.57], [-2.69, 0.54, 9.58], [-2.69, 4.37, 11.13], [-2.69, 2.72, 11.13], [-4.03, 2.18, 11.91], [-4.03, 0.53, 11.91], [-4.03, 4.37, 13.46], [-4.03, 2.72, 13.46], [-2.69, 2.18, 14.24], [-2.69, 0.53, 14.24], [-2.69, 4.37, 15.79], [-2.69, 2.72, 15.79], [-4.03, 2.18, 16.57], [-4.03, 0.53, 16.57], [-4.04, -0.0, 18.13], [-4.02, 2.72, 18.1], [-5.36, 2.18, 18.86], [-0.02, 0.53, 18.91], [-2.73, 4.36, 20.54], [-2.63, 2.73, 20.41], [-3.96, 2.07, 21.16], [-4.12, 0.45, 21.29], [-4.64, 0.66, 33.71], [-1.95, 0.2, 33.71], [-3.51, 3.71, 32.98], [-0.82, 1.52, 32.98], [-2.38, 2.38, 32.25], [-5.07, 2.84, 32.25], [-0.9, 0.66, 31.29], [-3.59, 0.2, 31.29], [-5.14, 3.71, 30.56], [-2.46, 1.52, 30.56], [-4.01, 2.38, 29.83], [-1.32, 2.84, 29.83], [-2.54, 0.66, 28.87], [-5.22, 0.2, 28.87], [-1.4, 3.71, 28.14], [-4.09, 1.52, 28.14], [-0.26, 2.39, 27.41], [-2.95, 2.84, 27.41], [-4.17, 0.66, 26.45], [-1.48, 0.2, 26.45], [-3.04, 3.71, 25.73], [-0.35, 1.52, 25.73], [-1.91, 2.36, 25.01], [-4.61, 2.87, 25.0], [-0.41, 0.65, 24.03], [-3.1, 0.2, 24.03], [-4.64, 3.7, 23.32], [-1.94, 1.53, 23.35], [-3.55, 2.43, 22.68], [-0.87, 2.78, 22.65]], "largest_force_eV_per_A": 0.042}, "run_times": ["structure search with the learned potential PET-MAD and D3 (86 atoms): 172 s on 16 vCPUs (AMD EPYC).", "r²SCAN+rVV10 potentials and edges of a bulk crystal in our DFT code (4 atoms): 3 s on 16 vCPUs (AMD EPYC).", "HSE06 band edges of a bulk crystal in our DFT code (4 atoms): 4 s on 16 vCPUs (AMD EPYC).", "r²SCAN+rVV10 relaxation of a slab in our DFT code, 3 runs (30 to 86 atoms): 32 to 746 s each on 16 vCPUs (AMD EPYC, Intel Xeon).", "r²SCAN+rVV10 single point of a slab in our DFT code, 3 runs (30 to 86 atoms): 23 to 219 s each on 16 vCPUs (AMD EPYC)."]}